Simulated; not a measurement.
{"reaction": "Si(CH3)3(N(CH3)2) + GeH2 → CH3GeH2Si(CH3)2N(CH3)CH3", "what": "Insertion in the gas: GeH2 inserts into the Si–CH3 bond.", "about": "One reaction of two uncharged molecules in the gas. The first is a precursor for atomic layer or chemical vapour deposition, a fragment of one or the product of its earlier exchanges, and the other a co-reactant, etchant, by-product or radical that it may meet. Such reactions run where doses overlap, and are only analogues of those on a surface. The reaction was listed by rule, so the same pair may react faster in another way, and its molecules may never have been made. Each is taken as a monomer, though some, such as BH3 and many of Al's, dimerise. Formulas show which atoms are joined, and no multiple bonds.", "method": {"program": "PySCF 2.15.1, in Gaussian basis sets with density fitting. Elements beyond Kr have scalar-relativistic core potentials, and lighter ones no relativity.", "search": "The learned potential OrbMol-v2 searched each molecule's shapes, conformers and spins. It sought the path from random guesses with the bonds half made, and by drawing the free molecules together, and followed each saddle down on both sides. Isomers of one complex are taken to interconvert freely.", "structures": "The lowest few forms of each molecule and the lowest path's saddles were relaxed in ωB97X-D3(BJ), in def2-TZVP with def2-SVP on C and H. So were that path's intermediates, and the reactants' complex and the deepest one where the potential binds them by over 34 kJ/mol, in one whole spin. That functional also gave the harmonic vibrations (by finite differences), the dipoles, the Mayer bond orders and the Hirshfeld charges, whose free atoms are spherical, spin-restricted Hartree–Fock ones.", "energies": "Single points on those structures in def2-TZVPD, with no counterpoise correction. ωB97M-V is the main method, and each molecule has the spin that is lowest in it. Open shells are unrestricted, and so is a singlet saddle, pair's complex or molecule with a partly filled d shell, where ωB97X-D3(BJ) finds that lower. Those states were tested for stability only in that functional, from which the others start. The d⁰ molecules of Cr, Ru and Os were tested too, unless a doubt says otherwise, but are taken as open shells only where all four functionals prefer that by 8 kJ/mol or more, since exact exchange favours it. Other singlet molecules are restricted and untested. r²SCAN has no exact exchange, and usually puts barriers too low. Spin–orbit coupling is left out, but for the levels of free O, OH and halogen atoms, which are from separate first-order PBE0 runs in our DFT code.", "thermal_terms": "Ideal gases at 1 bar, of rigid rotors with unscaled harmonic vibrations, each in one conformer. The entropy of modes under about 100 cm⁻¹ is damped by Grimme's formula. All the methods share these terms.", "rates": "Transition-state theory from the free reactants over each saddle, with Eckart's tunnelling. That is in series with their meeting, as hard spheres 5 Å across, and with the products' parting, by detailed balance with such a meeting (or for a single product, with its falling apart at kT/h). They're forward rates, in the limit of high pressure, with any complex in a steady state. An error of 10 kJ/mol changes one eightfold at 300 °C. The shared entropies' error can be tenfold too, and isn't in the spread."}, "known_errors": ["Against measurements on small molecules, ωB97M-V missed three of our five marks. Its reaction enthalpies are off by 7 kJ/mol on average (8%) in 27 cases with no transition metal, which passed, and by 20 (24%) in 14 with one, which missed. Its 16 rates of abstraction are off threefold on average, which passed. Its 12 other rates are off twentyfold, and their changes between like cases by 106%, which missed. The worst are its only two of transition metals: Ti(NMe2)4 with NH3 is ten million times too slow, for no known reason, and Fe(CO)4 with H2, which changes spin, 20,000 times too fast. Its 20 activation energies are off by 7 kJ/mol (42%), which missed. In that order CCSD(T), which lacks that Ti case, is off by 6%, 16%, elevenfold, eightfold and 21%. Four more cases have no calculated rate. Nearly all the rates are of silanes and germanes, and none is of Mo, W, Ru, Rh or Ir, nor of an exchange between centres, a silylation, an addition to an oxo or a transfer of O.", "In 47 random cases with a rate, most of them small, a separate search from other random starts gave one over ten times higher in 1 (2%), by 300,000 times, and over ten times lower in 2.", "DFT refines only the potential's lowest saddle for a stage, unless that fails. "], "molecules": {"Si(CH3)3(N(CH3)2)": {"spin": "singlet", "reacting_bonds": ["Si–C 1.87 Å, order 1.13"], "charges_e": ["Si +0.41"], "dipole_D": 0.31, "symmetry_number": 1}, "GeH2": {"spin": "singlet", "dipole_D": 0.05, "symmetry_number": 2}, "CH3GeH2Si(CH3)2N(CH3)CH3": {"spin": "singlet", "reacting_bonds": ["Si–Ge 2.38 Å, order 0.93", "Ge–C 1.96 Å, order 1.06"], "charges_e": ["Si +0.32", "Ge +0.18"], "dipole_D": 1.2, "symmetry_number": 1}}, "the_parted_bond_in_the_product": "Si–C 3.57 Å, order 0.00", "reaction_enthalpy_at_298_K_kJ_mol": {"ωB97M-V": -141.6, "PW6B95-D3(BJ)": -149.1, "PBE0-D3(BJ)": -166.6, "r²SCAN-D4": -167.7, "range": "26.1 kJ/mol, 17% of their mean size", "signs": "agree"}, "of_which_zero_point_kJ_mol": 14.1, "reaction_entropy_at_298_K_J_mol_K": -150.7, "ωB97M-V_reaction_free_energy_at_1_bar_kJ_mol": {"100 °C": -84.7, "200 °C": -68.7, "300 °C": -52.8, "400 °C": -36.9}, "paths": [{"whole_spin": "singlet", "tries": 176, "path": "The lowest found. A lower one may exist.", "stages": [{"saddle_between": "the reactants' complex and the product, by descents on the potential, whose saddle is like this one", "imaginary_mode_cm-1": "297i", "enthalpy_over_the_free_reactants_at_298_K_kJ_mol": {"ωB97M-V": 52.7, "PW6B95-D3(BJ)": 39.8, "PBE0-D3(BJ)": 31.0, "r²SCAN-D4": 24.4, "range": "28.3 kJ/mol, 77% of their mean size", "signs": "agree"}, "of_which_zero_point_kJ_mol": 14.4, "entropy_at_298_K_J_mol_K": -191.9, "parting": ["Si–C 2.24 Å, order 0.54"], "forming": ["Si–Ge 2.47 Å, order 0.65", "Ge–C 2.24 Å, order 0.60"], "charge_on_the_first_reactants_atoms_e": 0.1, "structure_Å": "C 0.00 0.00 0.00; H 0.71 0.23 -0.80; H -0.40 -1.01 -0.18; H 0.57 -0.04 0.95; N -1.08 0.97 0.03; C -2.01 0.68 1.10; H -1.53 0.68 2.10; H -2.82 1.43 1.13; H -2.47 -0.31 0.96; Si -0.86 2.59 -0.57; C -2.59 3.28 -0.66; H -2.64 3.98 -1.51; H -3.34 2.48 -0.81; H -2.86 3.85 0.24; C 0.32 3.06 1.28; H 0.90 3.77 1.89; H -0.52 2.74 1.90; H 0.99 2.22 1.07; C 0.12 2.36 -2.15; H -0.07 1.37 -2.60; H -0.19 3.14 -2.86; H 1.20 2.47 -1.98; Ge 0.15 4.81 -0.12; H 1.69 5.02 -0.07; H -0.35 5.72 1.05"}], "lowest_complexes_found": [{"what": "the reactants' complex", "enthalpy_over_the_free_reactants_at_298_K_kJ_mol": {"ωB97M-V": -110.7, "PW6B95-D3(BJ)": -111.1, "PBE0-D3(BJ)": -116.6, "r²SCAN-D4": -121.6, "range": "10.9 kJ/mol, 9% of their mean size", "signs": "agree"}, "entropy_at_298_K_J_mol_K": -178.0, "parting": ["Si–C 1.86 Å, order 1.19"], "forming": ["Si–Ge 3.17 Å, order 0.04", "Ge–C 3.45 Å, order 0.00"], "other_bonds_between_the_two": ["N–Ge 2.15 Å, order 0.49"], "charge_on_the_first_reactants_atoms_e": 0.27}]}], "rates": {"°C": [100, 200, 300, 400], "log10_rate_constant_cm3_per_molecule_and_s": {"ωB97M-V": [-23.8, -22.0, -20.8, -19.9], "PW6B95-D3(BJ)": [-22.0, -20.6, -19.6, -18.9], "PBE0-D3(BJ)": [-20.7, -19.6, -18.8, -18.3], "r²SCAN-D4": [-19.8, -18.9, -18.2, -17.7], "range": [4.0, 3.1, 2.6, 2.2]}, "ωB97M-V_log10_chance_per_collision": [-14.3, -12.6, -11.4, -10.6], "ωB97M-V_limited_at_300_°C_by": "a saddle", "ωB97M-V_tunnelling_factor_at_the_highest_saddle": [1.1, 1.0, 1.0, 1.0]}, "doubts": ["A single product has to lose its energy in collisions, so at a reactor's low pressure the rate can be far lower, or the product may fall apart in another way."], "run_times": ["search over shapes, conformers and spins, with the learned potential OrbMol-v2, 2 runs (3 to 22 atoms): 9 to 74 s each on 4 vCPUs (AMD EPYC, Intel Xeon).", "ωB97X-D3(BJ) relaxations and vibrations, and single points in four functionals, in PySCF, 2 runs (22 to 25 atoms): 660 to 2,886 s each on 8 vCPUs (AMD EPYC).", "ωB97X-D3(BJ) relaxations and vibrations, and single points in four functionals, in PySCF (3 atoms): 19 s on 4 vCPUs (AMD EPYC).", "search over shapes, conformers and spins, with the learned potential OrbMol-v2 (25 atoms): 72 s on 16 vCPUs (AMD EPYC).", "search for a reaction's path, with the learned potential OrbMol-v2, 2 runs (25 atoms): 936 to 1,011 s each on 16 vCPUs (AMD EPYC).", "ωB97X-D3(BJ) saddle search and vibrations, and single points in four functionals, in PySCF (25 atoms): 2,345 s on 8 vCPUs (AMD EPYC).", "ωB97X-D3(BJ) relaxation of a complex, its vibrations, and single points in four functionals, in PySCF (25 atoms): 2,164 s on 8 vCPUs (AMD EPYC)."]}